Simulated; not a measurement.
{"series": "Guests at the Σ3 (111)[1-10] symmetric tilt boundary of Rh (fcc)", "what_changes": "the guest", "about": "These values are gathered from the members' own records, and the series may have further members that aren't given here. A pair of members is compared in the methods that have both. The methods disagree on it if two put it in opposite orders, each by more than any stated margin, and it's otherwise too close to tell if one is within that margin. Signs are counted likewise. A percentage is null where the mean size is within the margin. Agreement between methods doesn't show that they're right.", "quantities": [{"quantity": "segregation energy, in eV: the guest's lowest form at the boundary less its lowest in the bulk, so negative where it's bound", "methods_and_checks": [{"for": ["H", "B", "C", "N", "O", "F", "Mg", "Al", "Si", "P", "S", "Cl", "Ti", "Ni", "Cu", "Zn", "Ge", "Zr", "Mo", "Ru", "Ag", "Sn", "Ta", "W"], "about": "r²SCAN relaxations, from a learned potential's search, with the other methods as single points on those structures, scaled to their own lattices. They're at 0 K, with one guest in a small periodic cell. In our tests on 14 cases in metals, twice the area moved the lowest segregation energy by 0.04 eV on average (6% of the mean size, and at most 0.20 eV), and the change in the work of separation by 0.05 eV on average (5% of the mean size, and at most 0.39 eV). Harder searches on other potentials found a form over 0.05 eV lower, in the bulk or at the boundary, in none of 40 random cases, and on the faces in 1 of 40. This sort missed its lab check, of segregation energies in metals. Differences between guests' enthalpies in one metal were off by 0.43 eV, or 139% of their measured size. The median of three of our higher-energy boundaries stood for a polycrystal. Ours is the lowest site's energy at 0 K, while a measurement is made hot, and averages over many sites."}, {"for": ["Mn", "Co"], "about": "r²SCAN relaxations, from a learned potential's search, with the other methods as single points on those structures, scaled to their own lattices. They're at 0 K, with one guest in a small periodic cell. In our tests on 14 cases in metals, twice the area moved the lowest segregation energy by 0.04 eV on average (6% of the mean size, and at most 0.20 eV), and the change in the work of separation by 0.05 eV on average (5% of the mean size, and at most 0.39 eV). Harder searches on other potentials found a form over 0.05 eV lower, in the bulk or at the boundary, in none of 40 random cases, and on the faces in 1 of 40. This sort missed its lab check, of segregation energies in metals. Differences between guests' enthalpies in one metal were off by 0.43 eV, or 139% of their measured size. The median of three of our higher-energy boundaries stood for a polycrystal. Ours is the lowest site's energy at 0 K, while a measurement is made hot, and averages over many sites."}], "members": [{"member": "H", "r²SCAN": 0.0}, {"member": "B", "PBEsol": 0.0, "RPBE": 0.0}, {"member": "C", "r²SCAN": 0.0, "PBEsol": 0.0, "RPBE": 0.0}, {"member": "N", "r²SCAN": 0.0, "RPBE": 0.0}, {"member": "O", "r²SCAN": -0.04, "PBEsol": -0.04, "RPBE": -0.03}, {"member": "F", "r²SCAN": -0.17, "PBEsol": -0.18, "RPBE": -0.16}, {"member": "Mg", "r²SCAN": -0.1, "PBEsol": -0.09, "RPBE": -0.08}, {"member": "Al", "r²SCAN": -0.09, "PBEsol": -0.08}, {"member": "Si", "RPBE": -0.06}, {"member": "P", "PBEsol": -0.09}, {"member": "S", "r²SCAN": -0.08, "PBEsol": -0.1, "RPBE": -0.08}, {"member": "Cl", "r²SCAN": -0.12, "PBEsol": -0.11, "RPBE": -0.1}, {"member": "Ti", "r²SCAN": -0.1, "PBEsol": -0.1, "RPBE": -0.08}, {"member": "Mn", "PBEsol": -0.06, "RPBE": -0.06}, {"member": "Co", "r²SCAN": -0.06}, {"member": "Ni", "r²SCAN": -0.05, "PBEsol": -0.03, "RPBE": -0.03}, {"member": "Cu", "r²SCAN": -0.11, "PBEsol": -0.11, "RPBE": -0.09}, {"member": "Zn", "r²SCAN": -0.1, "PBEsol": -0.11, "RPBE": -0.09}, {"member": "Ge", "r²SCAN": -0.06, "PBEsol": -0.05, "RPBE": -0.05}, {"member": "Zr", "r²SCAN": -0.1, "PBEsol": -0.1, "RPBE": -0.08}, {"member": "Mo", "r²SCAN": -0.06, "PBEsol": -0.06, "RPBE": -0.05}, {"member": "Ru", "r²SCAN": -0.03, "PBEsol": -0.02, "RPBE": -0.02}, {"member": "Ag", "r²SCAN": -0.09, "PBEsol": -0.09, "RPBE": -0.08}, {"member": "Sn", "r²SCAN": -0.04, "PBEsol": -0.04, "RPBE": -0.03}, {"member": "Ta", "r²SCAN": -0.08, "PBEsol": -0.08}, {"member": "W", "r²SCAN": -0.06, "RPBE": -0.05}]}, {"quantity": "change in the ideal work of separation, in eV for each guest, when the boundary is parted into two free faces, with the guest in its lowest form on or just under either face", "methods_and_checks": [{"for": ["H", "B", "C", "N", "O", "F", "Mg", "Al", "Si", "P", "S", "Cl", "Ti", "Ni", "Cu", "Zn", "Ge", "Zr", "Mo", "Ru", "Ag", "Sn", "Ta", "W"], "about": "r²SCAN relaxations, from a learned potential's search, with the other methods as single points on those structures, scaled to their own lattices. They're at 0 K, with one guest in a small periodic cell. In our tests on 14 cases in metals, twice the area moved the lowest segregation energy by 0.04 eV on average (6% of the mean size, and at most 0.20 eV), and the change in the work of separation by 0.05 eV on average (5% of the mean size, and at most 0.39 eV). Harder searches on other potentials found a form over 0.05 eV lower, in the bulk or at the boundary, in none of 40 random cases, and on the faces in 1 of 40. This sort passed its lab check, of the sign of a guest's effect on cohesion in metals. Most of those measurements are loose, and the size of the change is unchecked."}, {"for": ["Mn", "Co"], "about": "r²SCAN relaxations, from a learned potential's search, with the other methods as single points on those structures, scaled to their own lattices. They're at 0 K, with one guest in a small periodic cell. In our tests on 14 cases in metals, twice the area moved the lowest segregation energy by 0.04 eV on average (6% of the mean size, and at most 0.20 eV), and the change in the work of separation by 0.05 eV on average (5% of the mean size, and at most 0.39 eV). Harder searches on other potentials found a form over 0.05 eV lower, in the bulk or at the boundary, in none of 40 random cases, and on the faces in 1 of 40. This sort passed its lab check, of the sign of a guest's effect on cohesion in metals. Most of those measurements are loose, and the size of the change is unchecked."}], "members": [{"member": "H", "note": "In r²SCAN, on the faces, the cell without the guest is magnetic, which may be an artefact.", "r²SCAN": -0.87, "PBEsol": -0.82, "RPBE": -0.77}, {"member": "B", "note": "In r²SCAN, on the faces, the cell without the guest is magnetic, which may be an artefact.", "r²SCAN": -0.33, "PBEsol": -0.32, "RPBE": -0.26}, {"member": "C", "note": "In r²SCAN, on the faces, the cell without the guest is magnetic, which may be an artefact.", "r²SCAN": -0.75, "PBEsol": -0.65, "RPBE": -0.63}, {"member": "N", "note": "In r²SCAN, on the faces, the cell without the guest is magnetic, which may be an artefact.", "r²SCAN": -2.21, "PBEsol": -2.21, "RPBE": -2.17}, {"member": "O", "note": "In r²SCAN, on the faces, the cell without the guest is magnetic, which may be an artefact.", "r²SCAN": -3.19, "PBEsol": -3.53, "RPBE": -3.23}, {"member": "F", "note": "In r²SCAN, on the faces, the cell without the guest is magnetic, which may be an artefact.", "r²SCAN": -3.54, "PBEsol": -3.77, "RPBE": -3.45}, {"member": "Mg", "note": "In r²SCAN, on the faces, the cell without the guest is magnetic, which may be an artefact.", "r²SCAN": -0.55, "PBEsol": -0.69, "RPBE": -0.46}, {"member": "Al", "note": "In r²SCAN, on the faces, the cell without the guest is magnetic, which may be an artefact.", "r²SCAN": -0.2, "PBEsol": -0.18, "RPBE": -0.2}, {"member": "Si", "note": "In r²SCAN, on the faces, the cell without the guest is magnetic, which may be an artefact.", "r²SCAN": -0.48, "PBEsol": -0.51, "RPBE": -0.43}, {"member": "P", "note": "In r²SCAN, on the faces, the cell without the guest is magnetic, which may be an artefact.", "r²SCAN": -1.81, "PBEsol": -1.62, "RPBE": -1.72}, {"member": "S", "note": "In r²SCAN, on the faces, the cell without the guest is magnetic, which may be an artefact.", "r²SCAN": -3.43, "PBEsol": -3.36, "RPBE": -3.25}, {"member": "Cl", "note": "In r²SCAN, on the faces, the cell without the guest is magnetic, which may be an artefact.", "r²SCAN": -4.87, "PBEsol": -4.79, "RPBE": -4.64}, {"member": "Ti", "note": "In r²SCAN, on the faces, the cell without the guest is magnetic, which may be an artefact.", "r²SCAN": -0.32, "PBEsol": -0.31, "RPBE": -0.31}, {"member": "Mn", "note": "In r²SCAN, on the faces, the cell without the guest is magnetic, which may be an artefact.", "r²SCAN": -0.2}, {"member": "Co", "note": "In r²SCAN, on the faces, the cell without the guest is magnetic, which may be an artefact.", "r²SCAN": -0.2, "PBEsol": -0.08, "RPBE": -0.12}, {"member": "Ni", "note": "In r²SCAN, on the faces, the cell without the guest is magnetic, which may be an artefact.", "r²SCAN": -0.18, "PBEsol": -0.04}, {"member": "Cu", "note": "In r²SCAN, on the faces, the cell without the guest is magnetic, which may be an artefact.", "r²SCAN": -0.26, "PBEsol": -0.29, "RPBE": -0.27}, {"member": "Zn", "note": "In r²SCAN, on the faces, the cell without the guest is magnetic, which may be an artefact.", "r²SCAN": -0.44, "PBEsol": -0.49, "RPBE": -0.43}, {"member": "Ge", "note": "In r²SCAN, on the faces, the cell without the guest is magnetic, which may be an artefact.", "r²SCAN": -0.86, "PBEsol": -0.9, "RPBE": -0.78}, {"member": "Zr", "note": "In r²SCAN, on the faces, the cell without the guest is magnetic, which may be an artefact.", "r²SCAN": -0.31, "PBEsol": -0.3, "RPBE": -0.3}, {"member": "Mo", "note": "In r²SCAN, on the faces, the cell without the guest is magnetic, which may be an artefact.", "r²SCAN": -0.27, "PBEsol": -0.26, "RPBE": -0.27}, {"member": "Ru", "note": "In r²SCAN, on the faces, the cell without the guest is magnetic, which may be an artefact."}, {"member": "Ag", "note": "In r²SCAN, on the faces, the cell without the guest is magnetic, which may be an artefact.", "r²SCAN": -0.98, "PBEsol": -0.97, "RPBE": -0.96}, {"member": "Sn", "note": "In r²SCAN, on the faces, the cell without the guest is magnetic, which may be an artefact.", "r²SCAN": -1.3, "PBEsol": -1.41, "RPBE": -1.18}, {"member": "Ta", "note": "In r²SCAN, on the faces, the cell without the guest is magnetic, which may be an artefact.", "r²SCAN": -0.33, "PBEsol": -0.32, "RPBE": -0.31}, {"member": "W", "note": "In r²SCAN, on the faces, the cell without the guest is magnetic, which may be an artefact.", "r²SCAN": -0.3, "PBEsol": -0.29, "RPBE": -0.29}]}]}